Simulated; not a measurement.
{"series": "Competing phases: perovskite ATiO₃ with 6 Ca for A and 6 Hf for Ti in 8 formula units, with its cations in a quasi-random order, stress-free", "what_changes": "A", "about": "These values are gathered from the members' own records, and the series may have further members that aren't given here. A pair of members is compared in the methods that have both. The methods disagree on it if two put it in opposite orders, each by more than any stated margin, and it's otherwise too close to tell if one is within that margin. Signs are counted likewise. A percentage is null where the mean size is within the margin. Agreement between methods doesn't show that they're right.", "quantities": [{"quantity": "its energy over the compounds into which it could split, in meV per formula unit", "methods_and_checks": ["DFT in VASP at 0 K, in small ordered cells, from structures that the learned potential PET-MAD proposed. Each functional has its own relaxations, but for HSE06, which is on the r²SCAN+rVV10 structures. For such cells it has no check against measurements. A doped cell is one arrangement in one shape of cell, either of which can decide the sign of a change."], "members": [{"member": "Ba", "note": "As the cell repeats, its remaining Ba and Ti atoms form endless rows of sites under 4 Å apart. ", "r²SCAN+rVV10": 143.9, "PBEsol": 135.4, "LDA": 151.7, "HSE06": 128.0}, {"member": "Sr", "note": "As the cell repeats, its remaining Sr and Ti atoms form endless rows of sites under 4 Å apart. ", "r²SCAN+rVV10": 103.5, "PBEsol": 94.7, "LDA": 105.7, "HSE06": 97.1}], "agreement": {"margin": 1.5, "all methods": {"on_each_member's_sign": {"agree": 2, "disagree": 0}, "on_each_pair's_order": {"agree": 1, "disagree": 0}}, "PBEsol against r²SCAN+rVV10": {"on_each_member's_sign": {"agree": 2, "disagree": 0}, "on_each_pair's_order": {"agree": 1, "disagree": 0}, "mean_difference": -8.65, "mean_absolute_difference_as_percent_of_the_mean_size": 7.0, "mean_absolute_difference_in_changes_between_members_as_percent_of_their_mean_size": 0.7}, "LDA against r²SCAN+rVV10": {"on_each_member's_sign": {"agree": 2, "disagree": 0}, "on_each_pair's_order": {"agree": 1, "disagree": 0}, "mean_difference": 5.0, "mean_absolute_difference_as_percent_of_the_mean_size": 4.0, "mean_absolute_difference_in_changes_between_members_as_percent_of_their_mean_size": 13.9}, "HSE06 against r²SCAN+rVV10": {"on_each_member's_sign": {"agree": 2, "disagree": 0}, "on_each_pair's_order": {"agree": 1, "disagree": 0}, "mean_difference": -11.2, "mean_absolute_difference_as_percent_of_the_mean_size": 9.0, "mean_absolute_difference_in_changes_between_members_as_percent_of_their_mean_size": 23.5}}}]}